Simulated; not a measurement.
{"material": "P6₃/mmc Zn(0001) on I-42m Cu₂ZnSiTe₄(110)", "family": "metals on semiconductors and insulators", "design": {"substrate": "Cu2ZnSiTe4", "film": "Zn", "fit": 1}, "method": "One abrupt interface between two stoichiometric slabs in vacuum, at 0 K, with the film strained to the substrate. Indices are on the axes of each space group's standard setting. Each crystal was relaxed beforehand in r²SCAN+rVV10 in VASP. The learned potential PET-MAD ranked its faces and endings, and with D3 chose the arrangement, and but for magnetic metals and some other magnets set the film's thinning and inner displacements and each slab's far face, which DFT holds as they are. r²SCAN+rVV10 in our DFT code (PAW, 480 eV, dipole correction) relaxed up to 6 Å on each side of the interface, and the same atoms of each slab alone, for up to three pairs of endings. The values are those of the pair with the highest work of separation less the cost of its two cuts, which is the potential's less what the bare slabs gain in DFT. Band edges are those of the unstrained bulk crystals in HSE06, plus any spin–orbit shift from r²SCAN in VASP, lined up by the atoms' potentials in each slab's middle, and followed to the interface along any field there.", "check_against_measurements": {"summary": "The barriers were compared with published measurements on 249 pairs, whatever face was measured and with a pair's two barriers related by its measured gap, and were 0.45 eV off for electrons and 0.53 for holes (root mean square), with the largest misses on wide gaps. Their differences between two substrates under one metal beat predicting none, though for electrons only narrowly without the gaps of over 5 eV, but those between two metals on one substrate didn't: they were 0.44 eV off against 0.38, though 70% of those measured at 0.2 eV or more had the right sign. The works were compared with those of 62 pairs, mostly from liquid drops on ceramics or glass and then raised by 28% (the median by which the solid metals' calculated surface energies exceed their liquids' measured surface tensions), and were 0.76 J/m² too high on average, most of all on nitrides, SiC and diamond, and their differences were worse than predicting none (1.04 against 0.54 J/m²). The dipole is unchecked. Where two metals' barriers were calculated to differ by 0.65 eV or more, the measured difference was typically a third of that, so a ranking of metals is the calculation's, and may not hold in real contacts. The 25 electron barriers that were calculated at 0.6 eV or less, with 1.5 eV or more for holes, were 0.5 eV too low on average. About a fifth of the library was added after this comparison: most of its magnets, ordered alloys and semimetals, every crystal of over 24 atoms, and those with Pr, Nd or a noble gas. Eleven electron barriers with those metals, seven of them Cr's, were then 0.77 eV off, or 0.43 without Cr on BN, which was 2.2 eV too low. Three more were stopped unfinished.", "properties": {"electron barrier": {"bar": "missed, with an error in a change of substrate of 0.63 eV, against a bar of 0.40 and 1.31 for predicting no change", "least_change_taken_as_resolved": "0.65 eV"}, "hole barrier": {"bar": "missed, with an error in a change of substrate of 0.80 eV, against a bar of 0.40 and 1.71 for predicting no change", "least_change_taken_as_resolved": "0.8 eV"}}, "failed": {"a barrier's change between two metals on one substrate": "an error of 0.44 eV, against a bar of 0.40 and 0.38 for predicting no change", "work of separation": "an error in a change of 1.04 J/m², against a bar of 0.45 and 0.54 for predicting no change"}}, "warnings": ["Nothing tests how far the two crystals would react in time, or whether this interface could be grown. Other faces, endings or oxygen contents can give very different values."], "caution": "Some of these results are doubtful; see the notes after them.", "substrate": {"formula": "Cu2ZnSiTe4", "space_group": "I-42m", "lattice_lengths_A": [5.952, 5.952, 11.845], "face": "(110)", "cells_in_the_ending": 1, "outer_planes_before_relaxing": "CuTe, ZnSiTe₂ at 2.1 Å (the cut goes through a plane of Cu₂Te₂, and leaves it partly filled, with CuTe)", "on_the_relaxed_bare_face": "each element's outermost atom lies at a depth of 0.0 Å for Te, 0.8 Å for Cu, 2.1 Å for Si and 2.8 Å for Zn", "hse06_gap_eV": 0.88, "r2scan_rvv10_gap_without_spin_orbit_coupling_eV": 0.5, "spin_orbit_coupling_included": true, "bare_ionisation_energy_eV": 5.13, "bare_electron_affinity_eV": 4.26}, "film": {"formula": "Zn", "space_group": "P6_3/mmc", "lattice_lengths_A": [2.628, 2.628, 4.727], "face": "(0001)", "cells_in_the_ending": 1, "outer_planes_before_relaxing": "Zn, Zn at 2.4 Å", "note": "The lattice lengths are the unstrained crystal's, and the bare levels the strained film's.", "bare_work_function_eV": 4.44}, "fit": "16 cells of Zn(0001) on 2 of Cu₂ZnSiTe₄(110), with [5-4-10] along [1-11], in 99.7 Å² and 176 atoms; the film is strained by +4.9% and −0.7% in the plane and −4.7% along its normal", "values": {"electron_barrier_eV": 0.1, "hole_barrier_eV": 0.77, "work_of_separation_J_per_m2": 0.61, "shortest_distance_across_A": 2.36, "interface_dipole_eV": 0.08}, "standard_errors": {"electron_barrier_eV": 0.2, "hole_barrier_eV": 0.2, "interface_dipole_eV": 0.2}, "definitions": {"electron_barrier_eV": "The substrate's conduction edge less the Fermi level.", "hole_barrier_eV": "The Fermi level less the substrate's valence edge.", "work_of_separation_J_per_m2": "The energy to part the interface into two relaxed slabs, with the film still strained.", "shortest_distance_across_A": "The shortest distance between an atom of the substrate and one of the film.", "interface_dipole_eV": "How far joining raises the film's levels against the substrate's, from where a common vacuum level puts them.", "standard_errors": "Rough allowances for tied endings, a field in a slab, charge in r²SCAN's bands or a semimetal's gap on the k-mesh. They aren't statistical, and leave out the method's own error."}, "search": ["the learned potential PET-MAD, with D3's dispersion, relaxed 32 placings, and has a work of separation of 0.75 J/m² for this one", "Cu₂ZnSiTe₄ ends, before relaxing and in one cell of its face, in CuTe, ZnSiTe₂ at 2.1 Å (the cut goes through a plane of Cu₂Te₂, and leaves it partly filled, with CuTe)", "Zn ends, before relaxing and in one cell of its face, in Zn, Zn at 2.4 Å"], "other_endings": [], "bonding": "shortest distance across 2.36 Å (Zn–Cu, the film's atom first); contacts within 1.17 times their covalent radii and 0.7 Å of both atoms' shortest: Zn–Cu 6.0 per nm² at 2.36–2.64 Å, Zn–Te 3.0 per nm² at 2.84–2.90 Å", "structure": {"cell_A": [[7.266, 0.0, 0.0], [2.486, 13.723, 0.0], [0.0, 0.0, 50.4]], "symbols": "Cu Te Zn Si Te Te Te Cu Cu Te Zn Si Te Te Te Cu Cu Te Zn Si Te Te Te Cu Cu Te Zn Si Te Te Te Cu Cu Te Zn Si Te Te Te Cu Cu Te Zn Si Te Te Te Cu Cu Te Zn Si Te Te Te Cu Cu Te Zn Si Te Te Te Cu Cu Te Zn Si Te Te Te Cu Cu Te Zn Si Te Te Te Cu Cu Te Zn Si Te Te Te Cu Cu Te Zn Si Te Te Te Cu Zn Zn Zn Zn Zn Zn Zn Zn Zn Zn Zn Zn Zn Zn Zn Zn Zn Zn Zn Zn Zn Zn Zn Zn Zn Zn Zn Zn Zn Zn Zn Zn Zn Zn Zn Zn Zn Zn Zn Zn Zn Zn Zn Zn Zn Zn Zn Zn Zn Zn Zn Zn Zn Zn Zn Zn Zn Zn Zn Zn Zn Zn Zn Zn Zn Zn Zn Zn Zn Zn Zn Zn Zn Zn Zn Zn Zn Zn Zn Zn", "substrate_atoms": 96, "positions_from_the_learned_potential_A": [[4.23, 0.49, 7.76], [6.45, 0.96, 6.98], [2.89, 3.33, 9.78], [9.68, 13.71, 9.11], [2.4, 0.8, 9.31], [5.1, 4.31, 8.91], [6.08, 0.9, 11.25], [5.93, 3.47, 11.18], [3.72, 0.01, 11.35], [1.15, 4.33, 11.43], [7.27, 0.0, 13.43], [2.44, 3.43, 13.43], [4.87, 4.2, 13.43], [2.51, 0.88, 13.43], [1.19, 4.32, 15.46], [3.63, 0.0, 15.53], [6.07, 3.43, 15.53], [6.01, 0.89, 15.6], [2.44, 3.43, 17.63], [7.27, 0.0, 17.63], [2.43, 0.77, 17.63], [4.95, 4.31, 17.63], [6.01, 0.89, 19.67], [6.07, 3.43, 19.74], [3.63, 0.0, 19.74], [1.19, 4.32, 19.81], [7.27, 0.0, 21.84], [2.44, 3.43, 21.84], [4.87, 4.2, 21.84], [2.51, 0.88, 21.84], [1.19, 4.32, 23.88], [3.63, 0.0, 23.95], [6.07, 3.43, 23.95], [6.01, 0.89, 24.01], [2.44, 3.43, 26.05], [7.27, 0.0, 26.05], [2.43, 0.77, 26.05], [4.95, 4.31, 26.05], [5.99, 0.88, 28.1], [6.01, 3.45, 28.21], [3.49, 0.06, 28.3], [1.11, 4.38, 28.09], [2.95, 13.54, 29.71], [2.27, 3.45, 30.12], [4.71, 4.23, 30.3], [2.61, 0.97, 30.54], [0.83, 4.38, 31.99], [5.52, 3.76, 32.63], [1.84, 7.35, 7.76], [4.06, 7.82, 6.98], [7.77, 10.19, 9.78], [4.81, 6.84, 9.11], [7.28, 7.66, 9.31], [2.71, 11.17, 8.91], [3.69, 7.76, 11.25], [3.54, 10.33, 11.18], [1.33, 6.87, 11.35], [6.02, 11.19, 11.43], [4.88, 6.86, 13.43], [7.31, 10.29, 13.43], [2.48, 11.06, 13.43], [7.39, 7.74, 13.43], [6.06, 11.18, 15.46], [8.51, 6.86, 15.53], [3.68, 10.29, 15.53], [3.62, 7.75, 15.6], [7.31, 10.29, 17.63], [4.88, 6.86, 17.63], [7.31, 7.63, 17.63], [2.56, 11.17, 17.63], [3.62, 7.75, 19.67], [3.68, 10.29, 19.74], [8.51, 6.86, 19.74], [6.06, 11.18, 19.81], [4.88, 6.86, 21.84], [7.31, 10.29, 21.84], [2.48, 11.06, 21.84], [7.39, 7.74, 21.84], [6.06, 11.18, 23.88], [8.51, 6.86, 23.95], [3.68, 10.29, 23.95], [3.62, 7.75, 24.01], [7.31, 10.29, 26.05], [4.88, 6.86, 26.05], [7.31, 7.63, 26.05], [2.56, 11.17, 26.05], [3.6, 7.76, 28.07], [3.78, 10.32, 28.14], [8.36, 6.94, 28.31], [6.15, 11.22, 28.17], [5.32, 6.75, 29.74], [7.44, 10.28, 30.16], [2.66, 11.01, 30.35], [7.54, 7.77, 30.61], [6.36, 11.68, 31.95], [3.91, 11.1, 32.63], [3.45, 7.45, 43.42], [4.43, 6.29, 41.11], [3.46, 7.44, 38.88], [4.47, 6.29, 36.65], [3.49, 7.43, 34.3], [5.58, 9.16, 43.42], [6.56, 8.01, 41.11], [5.59, 9.15, 38.88], [6.55, 8.02, 36.69], [5.47, 9.15, 34.31], [8.15, 8.31, 43.42], [1.86, 7.15, 41.11], [8.15, 8.3, 38.88], [1.87, 7.17, 36.67], [8.03, 8.31, 34.3], [5.14, 11.74, 43.42], [6.12, 10.58, 41.11], [5.14, 11.73, 38.88], [6.11, 10.57, 36.6], [5.03, 11.81, 34.64], [7.71, 10.88, 43.42], [8.69, 9.72, 41.11], [7.71, 10.87, 38.88], [8.64, 9.72, 36.66], [7.7, 10.85, 34.27], [3.01, 10.02, 43.42], [3.99, 8.87, 41.11], [3.02, 10.01, 38.88], [3.97, 8.85, 36.66], [2.85, 9.92, 34.44], [2.21, 0.59, 43.42], [5.68, 13.15, 41.11], [2.22, 0.58, 38.88], [5.7, 13.2, 36.68], [2.2, 0.61, 34.28], [7.27, 13.45, 43.42], [8.25, 12.3, 41.11], [7.27, 13.44, 38.88], [8.24, 12.3, 36.55], [7.29, 13.51, 34.34], [2.57, 12.59, 43.42], [3.55, 11.44, 41.11], [2.57, 12.59, 38.88], [3.47, 11.41, 36.73], [2.54, 12.6, 34.21], [4.34, 2.3, 43.42], [5.32, 1.15, 41.11], [4.34, 2.29, 38.88], [5.33, 1.17, 36.65], [4.33, 2.28, 34.23], [6.91, 1.44, 43.42], [0.62, 0.29, 41.11], [6.91, 1.44, 38.88], [0.62, 0.24, 36.64], [6.91, 1.44, 34.3], [3.9, 4.88, 43.42], [4.88, 3.72, 41.11], [3.9, 4.87, 38.88], [4.84, 3.71, 36.74], [3.97, 4.9, 34.27], [6.47, 4.02, 43.42], [7.45, 2.86, 41.11], [6.47, 4.01, 38.88], [7.52, 2.81, 36.67], [6.51, 4.03, 34.73], [1.77, 3.16, 43.42], [2.75, 2.0, 41.11], [1.77, 3.15, 38.88], [2.78, 2.02, 36.66], [1.85, 3.13, 34.27], [6.02, 6.59, 43.42], [7.0, 5.44, 41.11], [6.03, 6.58, 38.88], [7.06, 5.48, 36.7], [6.05, 6.6, 34.33], [1.33, 5.73, 43.42], [2.31, 4.58, 41.11], [1.33, 5.72, 38.88], [2.34, 4.6, 36.52], [1.44, 5.86, 34.32]], "relaxed_positions_A": [[4.23, 0.49, 7.76], [6.45, 0.96, 6.98], [2.89, 3.33, 9.78], [9.68, 13.71, 9.11], [2.4, 0.8, 9.31], [5.1, 4.31, 8.91], [6.08, 0.9, 11.25], [5.93, 3.47, 11.18], [3.72, 0.01, 11.35], [1.15, 4.33, 11.43], [7.27, 0.0, 13.43], [2.44, 3.43, 13.43], [4.87, 4.2, 13.43], [2.51, 0.88, 13.43], [1.19, 4.32, 15.46], [3.63, 0.0, 15.53], [6.07, 3.43, 15.53], [6.01, 0.89, 15.6], [2.44, 3.43, 17.63], [7.27, 0.0, 17.63], [2.43, 0.77, 17.63], [4.95, 4.31, 17.63], [6.01, 0.89, 19.67], [6.07, 3.43, 19.74], [3.63, 0.0, 19.74], [1.19, 4.32, 19.81], [7.27, 0.0, 21.84], [2.44, 3.43, 21.84], [4.87, 4.2, 21.84], [2.51, 0.88, 21.84], [1.19, 4.32, 23.88], [3.63, 0.0, 23.95], [6.07, 3.43, 23.95], [6.01, 0.89, 24.01], [2.44, 3.43, 26.05], [7.27, 0.0, 26.05], [2.43, 0.77, 26.05], [4.95, 4.31, 26.05], [5.98, 0.88, 28.09], [6.0, 3.44, 28.21], [3.52, 0.05, 28.25], [1.1, 4.37, 28.06], [2.9, 13.53, 29.75], [2.24, 3.46, 30.1], [4.72, 4.21, 30.3], [2.6, 0.96, 30.47], [0.81, 4.4, 31.95], [5.49, 3.78, 32.66], [1.84, 7.35, 7.76], [4.06, 7.82, 6.98], [7.77, 10.19, 9.78], [4.81, 6.84, 9.11], [7.28, 7.66, 9.31], [2.71, 11.17, 8.91], [3.69, 7.76, 11.25], [3.54, 10.33, 11.18], [1.33, 6.87, 11.35], [6.02, 11.19, 11.43], [4.88, 6.86, 13.43], [7.31, 10.29, 13.43], [2.48, 11.06, 13.43], [7.39, 7.74, 13.43], [6.06, 11.18, 15.46], [8.51, 6.86, 15.53], [3.68, 10.29, 15.53], [3.62, 7.75, 15.6], [7.31, 10.29, 17.63], [4.88, 6.86, 17.63], [7.31, 7.63, 17.63], [2.56, 11.17, 17.63], [3.62, 7.75, 19.67], [3.68, 10.29, 19.74], [8.51, 6.86, 19.74], [6.06, 11.18, 19.81], [4.88, 6.86, 21.84], [7.31, 10.29, 21.84], [2.48, 11.06, 21.84], [7.39, 7.74, 21.84], [6.06, 11.18, 23.88], [8.51, 6.86, 23.95], [3.68, 10.29, 23.95], [3.62, 7.75, 24.01], [7.31, 10.29, 26.05], [4.88, 6.86, 26.05], [7.31, 7.63, 26.05], [2.56, 11.17, 26.05], [3.6, 7.76, 28.07], [3.75, 10.31, 28.15], [8.39, 6.93, 28.27], [6.13, 11.21, 28.13], [5.27, 6.73, 29.78], [7.41, 10.29, 30.13], [2.66, 11.0, 30.37], [7.53, 7.76, 30.54], [6.36, 11.67, 31.92], [3.93, 11.1, 32.64], [3.44, 7.47, 43.5], [4.42, 6.31, 41.19], [3.44, 7.46, 38.96], [4.46, 6.3, 36.74], [3.47, 7.42, 34.36], [5.57, 9.18, 43.5], [6.55, 8.03, 41.19], [5.57, 9.17, 38.96], [6.56, 8.03, 36.77], [5.48, 9.15, 34.4], [8.14, 8.32, 43.5], [1.85, 7.17, 41.19], [8.14, 8.31, 38.96], [1.87, 7.18, 36.77], [8.06, 8.31, 34.38], [5.12, 11.75, 43.5], [6.1, 10.6, 41.19], [5.13, 11.75, 38.96], [6.11, 10.57, 36.68], [5.05, 11.81, 34.69], [7.69, 10.9, 43.5], [8.67, 9.74, 41.19], [7.7, 10.89, 38.96], [8.66, 9.74, 36.75], [7.66, 10.85, 34.3], [3.0, 10.04, 43.5], [3.98, 8.88, 41.19], [3.0, 10.03, 38.96], [3.98, 8.86, 36.75], [2.87, 9.94, 34.49], [2.2, 0.6, 43.5], [5.66, 13.17, 41.19], [2.2, 0.6, 38.96], [5.7, 13.2, 36.79], [2.21, 0.62, 34.36], [7.25, 13.47, 43.5], [8.23, 12.31, 41.19], [7.26, 13.46, 38.96], [8.24, 12.32, 36.69], [7.29, 13.49, 34.45], [2.55, 12.61, 43.5], [3.53, 11.46, 41.19], [2.56, 12.6, 38.96], [3.49, 11.43, 36.79], [2.53, 12.59, 34.31], [4.32, 2.32, 43.5], [5.3, 1.16, 41.19], [4.33, 2.31, 38.96], [5.34, 1.18, 36.74], [4.31, 2.28, 34.31], [6.89, 1.46, 43.5], [0.61, 0.31, 41.19], [6.9, 1.45, 38.96], [0.64, 0.27, 36.72], [6.9, 1.45, 34.36], [3.88, 4.89, 43.5], [4.86, 3.74, 41.19], [3.88, 4.88, 38.96], [4.85, 3.73, 36.79], [3.95, 4.89, 34.39], [6.45, 4.04, 43.5], [7.43, 2.88, 41.19], [6.45, 4.03, 38.96], [7.5, 2.83, 36.75], [6.51, 4.03, 34.77], [1.75, 3.18, 43.5], [2.73, 2.02, 41.19], [1.76, 3.17, 38.96], [2.77, 2.02, 36.76], [1.81, 3.14, 34.29], [6.01, 6.61, 43.5], [6.99, 5.45, 41.19], [6.01, 6.6, 38.96], [7.04, 5.49, 36.8], [6.04, 6.59, 34.38], [1.31, 5.75, 43.5], [2.29, 4.6, 41.19], [1.32, 5.74, 38.96], [2.32, 4.59, 36.65], [1.41, 5.82, 34.4]], "largest_force_eV_per_A": 0.016}, "notes_on_the_results": {"known_limit": "Against measurements of liquid metals on crystals with a gap, this method's works of separation did worse than predicting no change. They are those of ideal, clean faces, and can be many times the measured ones, above all on diamond, SiC and nitrides. Our DFT code often warns that a k-mesh, which is shifted off Γ, lacks the crystal's symmetry. For 107 bulk crystals with that warning, the HSE06 gaps were within 0.1 eV of VASP's. Its effect on the slabs is untested. ", "warnings": ["Cu₂ZnSiTe₄'s bare levels, and so the dipole, are those of its partly filled plane, and may be far from a real surface's. So may the line-up, where the crystals hardly bond.", "The Fermi level has reached r²SCAN's own conduction band, whose carriers hold it back, so the barriers are less sure. The edges are read just behind the relaxed atoms."]}, "run_times": ["structure search with the learned potential PET-MAD and D3 (176 atoms): 293 s on 16 vCPUs (AMD EPYC).", "r²SCAN+rVV10 potentials and edges of a bulk crystal in our DFT code (8 atoms): 8 s on 16 vCPUs (AMD EPYC).", "HSE06 band edges of a bulk crystal in our DFT code (8 atoms): 17 s on 16 vCPUs (AMD EPYC).", "r²SCAN+rVV10 relaxation of a slab in our DFT code, 3 runs (80 to 176 atoms): 68 to 822 s each on 16 vCPUs (AMD EPYC, Intel Xeon).", "r²SCAN+rVV10 single point of a slab in our DFT code (176 atoms): 500 s on 60 vCPUs (Intel Xeon).", "r²SCAN+rVV10 single point of a slab in our DFT code, 2 runs (80 to 96 atoms): 77 to 188 s each on 16 vCPUs (Intel Xeon)."]}